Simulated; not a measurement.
{"series": "Pairs of Zr on a site of La with a defect on a site of O in hexagonal La2O3, at the charge +2", "what_changes": "the partner", "about": "These values are gathered from the members' own records, and the series may have further members that aren't given here. A pair of members is compared in the methods that have both. The methods disagree on it if two put it in opposite orders, each by more than any stated margin, and it's otherwise too close to tell if one is within that margin. Signs are counted likewise. A percentage is null where the mean size is within the margin. Agreement between methods doesn't show that they're right.", "quantities": [{"quantity": "the relaxation volume with the Fermi level tied to the conduction band's edge, in Å³", "methods_and_checks": ["Plane-wave PAW DFT, from supercells' stresses, with each method on its own lattice. Against measurements, and as a share of their mean size, HSE06 missed the volumes of 12 dopants in Si, Ge, GaAs and diamond by 20% on average, the pressure shifts of 16 levels in Si, Ge, GaAs and InP by 19%, and the traceless dipoles of 6 defects in Si and diamond by 26%, with every clear sign right. Most of those levels' shifts are largely the band's own. No other host was checked, and so no oxide or nitride."], "members": [{"member": "F on a site of O", "HSE06": 0.0, "DD-r²SCAN": -2.2, "r²SCAN": -2.0}, {"member": "a vacancy of O", "HSE06": -5.6, "DD-r²SCAN": -7.1, "r²SCAN": -7.0}], "agreement": {"margin": 0.7, "all methods": {"on_each_member's_sign": {"agree": 1, "disagree": 0, "too_close_to_tell": 1}, "on_each_pair's_order": {"agree": 1, "disagree": 0}}, "DD-r²SCAN against HSE06": {"on_each_member's_sign": {"agree": 1, "disagree": 0, "too_close_to_tell": 1}, "on_each_pair's_order": {"agree": 1, "disagree": 0}, "mean_difference": -1.85, "mean_absolute_difference_as_percent_of_the_mean_size": 66.1, "mean_absolute_difference_in_changes_between_members_as_percent_of_their_mean_size": 12.5}, "r²SCAN against HSE06": {"on_each_member's_sign": {"agree": 1, "disagree": 0, "too_close_to_tell": 1}, "on_each_pair's_order": {"agree": 1, "disagree": 0}, "mean_difference": -1.7, "mean_absolute_difference_as_percent_of_the_mean_size": 60.7, "mean_absolute_difference_in_changes_between_members_as_percent_of_their_mean_size": 10.7}}}]}